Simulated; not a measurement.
{"material": "P6₃/mmc Zr₂N₂S(10-10) on F-43m BN(110)", "family": "junctions of semiconductors and insulators", "design": {"substrate": "BN F-43m", "film": "Zr2N2S", "fit": 1}, "method": "One abrupt interface between two stoichiometric slabs in vacuum, at 0 K, with the film strained to the substrate. Indices are on the axes of each space group's standard setting. Each crystal was relaxed beforehand in r²SCAN+rVV10 in VASP. The learned potential PET-MAD ranked its faces and endings, and with D3 chose the arrangement, and but for magnetic metals and some other magnets set the film's thinning and inner displacements and each slab's far face, which DFT holds as they are. r²SCAN+rVV10 in our DFT code (PAW, 480 eV, dipole correction) relaxed up to 6 Å on each side of the interface, and the same atoms of each slab alone, for up to three pairs of endings. The values are those of the pair with the highest work of separation less the cost of its two cuts, which is the potential's less what the bare slabs gain in DFT. Band edges are those of the unstrained bulk crystals in HSE06, plus any spin–orbit shift from r²SCAN in VASP, lined up by the atoms' potentials in each slab's middle, and followed to the interface along any field there.", "check_against_measurements": {"summary": "The valence offsets were compared with published measurements on 103 pairs, whatever face was measured, and the conduction offsets on 40, many of them derived from measured gaps. They were 0.91 and 0.93 eV off (root mean square). Half of the valence offsets were within 0.38 eV, but 19 missed by over 1 eV, and the worst by 3.9 eV. Sorted afterwards, those with a face that is said to be made neutral by a partly filled plane, or with a warning of a field, did no better than predicting no change, and those with a gap of over 6 eV were about 1.2 eV off. The work and the dipole are unchecked. About a fifth of the library was added after this comparison: most of its magnets, ordered alloys and semimetals, every crystal of over 24 atoms, and those with Pr, Nd or a noble gas.", "properties": {"valence offset": {"bar": "missed, with a mean error in a change of 0.92 eV, against a bar of 0.35 and 1.76 for predicting no change", "least_change_taken_as_resolved": "0.95 eV"}, "conduction offset": {"bar": "missed, with a mean error in a change of 0.70 eV, against a bar of 0.35 and 1.42 for predicting no change", "least_change_taken_as_resolved": "0.95 eV"}}}, "known_limit": "Our DFT code often warns that a k-mesh, which is shifted off Γ, lacks the crystal's symmetry. For 107 bulk crystals with that warning, the HSE06 gaps were within 0.1 eV of VASP's. Its effect on the slabs is untested.", "warnings": ["Nothing tests how far the two crystals would react in time, or whether this interface could be grown. Other faces, endings or oxygen contents can give very different values."], "caution": "Some of these results are doubtful; see the notes after them.", "substrate": {"formula": "BN", "space_group": "F-43m", "lattice_lengths_A": [3.611, 3.611, 3.611], "face": "(110)", "cells_in_the_ending": 1, "outer_planes_before_relaxing": "BN, BN at 1.3 Å, BN at 2.6 Å", "on_the_relaxed_bare_face": "each element's outermost atom lies at a depth of 0.0 Å for N and 0.2 Å for B", "hse06_gap_eV": 5.79, "r2scan_rvv10_gap_without_spin_orbit_coupling_eV": 4.96, "spin_orbit_coupling_included": false, "bare_ionisation_energy_eV": 7.92, "bare_electron_affinity_eV": 2.13}, "film": {"formula": "Zr2N2S", "space_group": "P6_3/mmc", "lattice_lengths_A": [3.612, 3.612, 12.842], "face": "(10-10)", "cells_in_the_ending": 1, "outer_planes_before_relaxing": "S, Zr₂N₂ at 1.0 Å, Zr₂N₂ at 2.1 Å (the cut goes through a plane of S₂, and leaves it partly filled, with S)", "on_the_relaxed_bare_face": "each element's outermost atom lies at a depth of 0.0 Å for S, 1.1 Å for N and 1.2 Å for Zr", "note": "The lattice lengths are the unstrained crystal's, and the bare levels the strained film's.", "hse06_gap_eV": 1.43, "r2scan_rvv10_gap_without_spin_orbit_coupling_eV": 0.88, "spin_orbit_coupling_included": true, "bare_ionisation_energy_eV": 5.68, "bare_electron_affinity_eV": 4.25}, "fit": "1 cell of Zr₂N₂S(10-10) on 5 of BN(110), with [1-210] along [001], in 46.1 Å² and 190 atoms; the film is strained by +0.0% and −0.6% in the plane and +0.4% along its normal", "values": {"valence_offset_eV": 2.1, "conduction_offset_eV": -2.26, "work_of_separation_J_per_m2": 0.64, "shortest_distance_across_A": 1.94, "interface_dipole_eV": -0.14, "alignment": "straddling (type I), with the lower conduction edge in Zr₂N₂S and the higher valence edge in Zr₂N₂S"}, "standard_errors": {}, "definitions": {"valence_offset_eV": "The film's valence edge less the substrate's.", "conduction_offset_eV": "The film's conduction edge less the substrate's.", "work_of_separation_J_per_m2": "The energy to part the interface into two relaxed slabs, with the film still strained.", "shortest_distance_across_A": "The shortest distance between an atom of the substrate and one of the film.", "interface_dipole_eV": "How far joining raises the film's levels against the substrate's, from where a common vacuum level puts them."}, "search": ["the learned potential PET-MAD, with D3's dispersion, relaxed 32 placings, and has a work of separation of 0.74 J/m² for this one", "BN ends, before relaxing and in one cell of its face, in BN, BN at 1.3 Å, BN at 2.6 Å", "Zr₂N₂S ends, before relaxing and in one cell of its face, in S, Zr₂N₂ at 1.0 Å, Zr₂N₂ at 2.1 Å (the cut goes through a plane of S₂, and leaves it partly filled, with S)"], "other_endings": [], "bonding": "shortest distance across 1.94 Å (S–B, the film's atom first); contacts within 1.17 times their covalent radii and 0.7 Å of both atoms' shortest: S–B 2.2 per nm² at 1.94 Å, Zr–N 4.3 per nm² at 2.84 Å", "structure": {"cell_A": [[0.0, 3.611, 0.0], [-12.765, 0.0, 0.0], [0.0, 0.0, 53.76]], "symbols": "B N B N B N B N B N B N B N B N B N B N B N B N B N B N B N B N B N B N B N B N B N B N B N B N B N B N B N B N B N B N B N B N B N B N B N B N B N B N B N B N B N B N B N B N B N B N B N B N B N B N B N B N B N B N B N S Zr Zr N N Zr Zr N N S S Zr Zr N N Zr Zr N N S S Zr Zr N N Zr Zr N N S S Zr Zr N N Zr Zr N N S S Zr Zr N N Zr Zr N N S S Zr Zr N N Zr Zr N N S S Zr Zr N N Zr Zr N N S S Zr Zr N N Zr Zr N N S", "substrate_atoms": 110, "positions_from_the_learned_potential_A": [[-10.21, 3.42, 7.33], [-8.94, 2.76, 7.12], [-8.94, 1.8, 8.34], [-10.21, 0.92, 8.36], [-10.21, 3.61, 9.68], [-8.94, 2.71, 9.66], [-8.94, 1.81, 10.93], [-10.21, 0.9, 10.93], [-10.21, 3.61, 12.21], [-8.94, 2.71, 12.21], [-8.94, 1.81, 13.48], [-10.21, 0.9, 13.48], [-10.21, 0.0, 14.76], [-8.94, 2.71, 14.76], [-8.94, 1.81, 16.04], [-10.21, 0.9, 16.04], [-10.21, 3.61, 17.28], [-8.94, 2.71, 17.3], [-8.94, 1.8, 18.6], [-10.22, 0.92, 18.61], [-10.22, 3.43, 19.63], [-8.94, 2.77, 19.81], [-7.66, 3.42, 7.33], [-6.38, 2.76, 7.12], [-6.38, 1.8, 8.34], [-7.66, 0.92, 8.36], [-7.66, 3.61, 9.68], [-6.38, 2.71, 9.66], [-6.38, 1.81, 10.93], [-7.66, 0.9, 10.93], [-7.66, 3.61, 12.21], [-6.38, 2.71, 12.21], [-6.38, 1.81, 13.48], [-7.66, 0.9, 13.48], [-7.66, 0.0, 14.76], [-6.38, 2.71, 14.76], [-6.38, 1.81, 16.04], [-7.66, 0.9, 16.04], [-7.66, 3.61, 17.28], [-6.38, 2.71, 17.32], [-6.38, 1.8, 18.63], [-7.66, 0.92, 18.6], [-7.68, 3.43, 19.6], [-6.43, 2.74, 19.89], [-5.11, 3.42, 7.33], [-3.83, 2.76, 7.12], [-3.83, 1.8, 8.34], [-5.11, 0.92, 8.36], [-5.11, 3.61, 9.68], [-3.83, 2.71, 9.66], [-3.83, 1.81, 10.93], [-5.11, 0.9, 10.93], [-5.11, 3.61, 12.21], [-3.83, 2.71, 12.21], [-3.83, 1.81, 13.48], [-5.11, 0.9, 13.48], [-5.11, 0.0, 14.76], [-3.83, 2.71, 14.76], [-3.83, 1.81, 16.04], [-5.11, 0.9, 16.04], [-5.11, 0.01, 17.33], [-3.83, 2.71, 17.32], [-3.83, 1.8, 18.63], [-5.11, 0.92, 18.64], [-5.1, 3.55, 19.89], [-3.78, 2.74, 19.88], [-2.55, 3.42, 7.33], [-1.28, 2.76, 7.12], [-1.28, 1.8, 8.34], [-2.55, 0.92, 8.36], [-2.55, 3.61, 9.68], [-1.28, 2.71, 9.66], [-1.28, 1.81, 10.93], [-2.55, 0.9, 10.93], [-2.55, 3.61, 12.21], [-1.28, 2.71, 12.21], [-1.28, 1.81, 13.48], [-2.55, 0.9, 13.48], [-2.55, 0.0, 14.76], [-1.28, 2.71, 14.76], [-1.28, 1.81, 16.04], [-2.55, 0.9, 16.04], [-2.56, 3.6, 17.28], [-1.28, 2.71, 17.3], [-1.27, 1.8, 18.6], [-2.55, 0.92, 18.59], [-2.53, 3.43, 19.59], [-1.27, 2.77, 19.81], [-0.0, 3.42, 7.33], [-11.49, 2.76, 7.12], [-11.49, 1.8, 8.34], [-0.0, 0.92, 8.36], [-12.76, 3.61, 9.68], [-11.49, 2.71, 9.66], [-11.49, 1.81, 10.93], [-12.77, 0.9, 10.93], [0.0, 3.61, 12.21], [-11.49, 2.71, 12.21], [-11.49, 1.81, 13.48], [-12.77, 0.9, 13.48], [-12.77, 0.0, 14.76], [-11.49, 2.71, 14.76], [-11.49, 1.81, 16.04], [0.0, 0.9, 16.04], [-12.76, 3.61, 17.28], [-11.49, 2.71, 17.31], [-11.49, 1.8, 18.61], [-12.76, 0.92, 18.61], [-12.76, 3.43, 19.63], [-11.49, 2.77, 19.86], [-11.47, 0.62, 46.64], [-9.7, 2.42, 45.44], [-0.47, 2.42, 45.44], [-2.51, 2.42, 45.61], [-7.66, 2.42, 45.61], [-7.15, 0.62, 44.6], [-3.02, 0.61, 44.6], [-0.9, 0.61, 44.42], [-9.27, 0.61, 44.43], [-11.47, 2.42, 43.37], [-5.09, 2.42, 43.75], [-9.6, 0.62, 42.36], [-0.58, 0.62, 42.36], [-2.76, 0.62, 42.45], [-7.41, 0.62, 42.45], [-6.97, 2.43, 41.41], [-3.21, 2.42, 41.41], [-1.05, 2.43, 41.35], [-9.13, 2.42, 41.35], [-11.47, 0.62, 40.33], [-5.09, 0.62, 40.34], [-9.59, 2.42, 39.29], [-0.59, 2.43, 39.29], [-2.76, 2.42, 39.29], [-7.42, 2.43, 39.29], [-6.97, 0.63, 38.24], [-3.2, 0.61, 38.24], [-1.03, 0.63, 38.24], [-9.14, 0.61, 38.24], [-11.47, 2.43, 37.19], [-5.09, 2.43, 37.2], [-9.59, 0.61, 36.15], [-0.59, 0.63, 36.15], [-2.76, 0.61, 36.15], [-7.42, 0.63, 36.15], [-6.97, 2.43, 35.1], [-3.2, 2.42, 35.1], [-1.03, 2.43, 35.1], [-9.14, 2.42, 35.1], [-11.47, 0.62, 34.05], [-5.09, 0.62, 34.06], [-9.59, 2.42, 33.01], [-0.59, 2.43, 33.01], [-2.76, 2.42, 33.01], [-7.42, 2.43, 33.01], [-6.97, 0.63, 31.96], [-3.2, 0.61, 31.96], [-1.03, 0.63, 31.96], [-9.14, 0.61, 31.96], [-11.47, 2.43, 30.91], [-5.09, 2.43, 30.92], [-9.59, 0.61, 29.87], [-0.59, 0.63, 29.87], [-2.76, 0.61, 29.87], [-7.42, 0.63, 29.87], [-6.97, 2.43, 28.82], [-3.2, 2.42, 28.82], [-1.03, 2.43, 28.82], [-9.14, 2.42, 28.82], [-11.47, 0.62, 27.78], [-5.09, 0.62, 27.78], [-9.58, 2.42, 26.72], [-0.6, 2.43, 26.72], [-2.77, 2.42, 26.75], [-7.41, 2.43, 26.75], [-6.94, 0.62, 25.71], [-3.23, 0.62, 25.71], [-1.06, 0.62, 25.71], [-9.12, 0.62, 25.71], [-11.47, 2.42, 24.54], [-5.09, 2.42, 24.65], [-9.48, 0.62, 23.6], [-0.7, 0.62, 23.6], [-2.83, 0.62, 23.64], [-7.34, 0.62, 23.64], [-7.01, 2.43, 22.56], [-3.17, 2.43, 22.56], [-1.13, 2.42, 22.64], [-9.04, 2.42, 22.64], [-5.09, 0.68, 21.67]], "relaxed_positions_A": [[-10.21, 3.42, 7.33], [-8.94, 2.76, 7.12], [-8.94, 1.8, 8.34], [-10.21, 0.92, 8.36], [-10.21, 3.61, 9.68], [-8.94, 2.71, 9.66], [-8.94, 1.81, 10.93], [-10.21, 0.9, 10.93], [-10.21, 3.61, 12.21], [-8.94, 2.71, 12.21], [-8.94, 1.81, 13.48], [-10.21, 0.9, 13.48], [-10.21, 0.0, 14.76], [-8.94, 2.71, 14.76], [-8.94, 1.81, 16.04], [-10.21, 0.9, 16.04], [-10.22, 3.6, 17.29], [-8.94, 2.7, 17.3], [-8.94, 1.79, 18.62], [-10.22, 0.92, 18.61], [-10.22, 3.42, 19.63], [-8.96, 2.75, 19.82], [-7.66, 3.42, 7.33], [-6.38, 2.76, 7.12], [-6.38, 1.8, 8.34], [-7.66, 0.92, 8.36], [-7.66, 3.61, 9.68], [-6.38, 2.71, 9.66], [-6.38, 1.81, 10.93], [-7.66, 0.9, 10.93], [-7.66, 3.61, 12.21], [-6.38, 2.71, 12.21], [-6.38, 1.81, 13.48], [-7.66, 0.9, 13.48], [-7.66, 0.0, 14.76], [-6.38, 2.71, 14.76], [-6.38, 1.81, 16.04], [-7.66, 0.9, 16.04], [-7.66, 3.6, 17.29], [-6.38, 2.71, 17.33], [-6.39, 1.8, 18.65], [-7.67, 0.91, 18.61], [-7.69, 3.42, 19.62], [-6.44, 2.75, 19.89], [-5.11, 3.42, 7.33], [-3.83, 2.76, 7.12], [-3.83, 1.8, 8.34], [-5.11, 0.92, 8.36], [-5.11, 3.61, 9.68], [-3.83, 2.71, 9.66], [-3.83, 1.81, 10.93], [-5.11, 0.9, 10.93], [-5.11, 3.61, 12.21], [-3.83, 2.71, 12.21], [-3.83, 1.81, 13.48], [-5.11, 0.9, 13.48], [-5.11, 0.0, 14.76], [-3.83, 2.71, 14.76], [-3.83, 1.81, 16.04], [-5.11, 0.9, 16.04], [-5.11, 0.01, 17.34], [-3.84, 2.7, 17.33], [-3.83, 1.8, 18.66], [-5.11, 0.92, 18.65], [-5.1, 3.56, 19.91], [-3.78, 2.75, 19.9], [-2.55, 3.42, 7.33], [-1.28, 2.76, 7.12], [-1.28, 1.8, 8.34], [-2.55, 0.92, 8.36], [-2.55, 3.61, 9.68], [-1.28, 2.71, 9.66], [-1.28, 1.81, 10.93], [-2.55, 0.9, 10.93], [-2.55, 3.61, 12.21], [-1.28, 2.71, 12.21], [-1.28, 1.81, 13.48], [-2.55, 0.9, 13.48], [-2.55, 0.0, 14.76], [-1.28, 2.71, 14.76], [-1.28, 1.81, 16.04], [-2.55, 0.9, 16.04], [-2.56, 3.6, 17.29], [-1.28, 2.7, 17.29], [-1.27, 1.79, 18.61], [-2.55, 0.92, 18.6], [-2.53, 3.43, 19.61], [-1.27, 2.76, 19.82], [-0.0, 3.42, 7.33], [-11.49, 2.76, 7.12], [-11.49, 1.8, 8.34], [-0.0, 0.92, 8.36], [-12.76, 3.61, 9.68], [-11.49, 2.71, 9.66], [-11.49, 1.81, 10.93], [-12.77, 0.9, 10.93], [0.0, 3.61, 12.21], [-11.49, 2.71, 12.21], [-11.49, 1.81, 13.48], [-12.77, 0.9, 13.48], [-12.77, 0.0, 14.76], [-11.49, 2.71, 14.76], [-11.49, 1.81, 16.04], [0.0, 0.9, 16.04], [-12.76, 3.6, 17.29], [-11.49, 2.69, 17.31], [-11.49, 1.79, 18.63], [-12.77, 0.91, 18.61], [-12.76, 3.42, 19.63], [-11.49, 2.76, 19.86], [-11.48, 0.63, 46.73], [-9.71, 2.43, 45.53], [-0.48, 2.43, 45.53], [-2.52, 2.43, 45.7], [-7.67, 2.43, 45.7], [-7.16, 0.63, 44.69], [-3.03, 0.62, 44.69], [-0.91, 0.62, 44.51], [-9.28, 0.62, 44.52], [-11.48, 2.43, 43.45], [-5.1, 2.43, 43.84], [-9.6, 0.63, 42.45], [-0.59, 0.63, 42.45], [-2.77, 0.63, 42.54], [-7.42, 0.63, 42.54], [-6.97, 2.44, 41.5], [-3.22, 2.43, 41.5], [-1.06, 2.44, 41.44], [-9.13, 2.43, 41.44], [-11.48, 0.63, 40.42], [-5.1, 0.63, 40.42], [-9.59, 2.43, 39.38], [-0.6, 2.44, 39.38], [-2.77, 2.43, 39.38], [-7.42, 2.44, 39.38], [-6.98, 0.64, 38.33], [-3.21, 0.62, 38.33], [-1.04, 0.64, 38.33], [-9.15, 0.62, 38.33], [-11.48, 2.44, 37.28], [-5.1, 2.44, 37.29], [-9.59, 0.62, 36.24], [-0.6, 0.64, 36.24], [-2.77, 0.62, 36.24], [-7.42, 0.64, 36.24], [-6.98, 2.44, 35.19], [-3.21, 2.43, 35.19], [-1.04, 2.44, 35.19], [-9.15, 2.43, 35.19], [-11.48, 0.63, 34.14], [-5.1, 0.63, 34.15], [-9.59, 2.43, 33.1], [-0.6, 2.44, 33.1], [-2.77, 2.43, 33.1], [-7.42, 2.44, 33.1], [-6.98, 0.64, 32.05], [-3.21, 0.62, 32.05], [-1.04, 0.64, 32.05], [-9.15, 0.62, 32.05], [-11.48, 2.44, 31.0], [-5.1, 2.44, 31.01], [-9.59, 0.62, 29.96], [-0.6, 0.64, 29.96], [-2.77, 0.62, 29.96], [-7.42, 0.64, 29.96], [-6.98, 2.44, 28.91], [-3.21, 2.43, 28.91], [-1.04, 2.44, 28.91], [-9.15, 2.43, 28.91], [-11.48, 0.63, 27.87], [-5.1, 0.63, 27.87], [-9.59, 2.44, 26.81], [-0.6, 2.44, 26.81], [-2.78, 2.44, 26.84], [-7.42, 2.44, 26.84], [-6.96, 0.63, 25.81], [-3.24, 0.63, 25.82], [-1.06, 0.63, 25.78], [-9.14, 0.63, 25.78], [-11.48, 2.44, 24.6], [-5.1, 2.43, 24.77], [-9.48, 0.64, 23.69], [-0.72, 0.64, 23.69], [-2.86, 0.64, 23.73], [-7.33, 0.64, 23.73], [-7.0, 2.44, 22.67], [-3.19, 2.44, 22.67], [-1.16, 2.44, 22.7], [-9.03, 2.44, 22.69], [-5.1, 0.67, 21.71]], "largest_force_eV_per_A": 0.238}, "notes_on_the_results": {"warnings": ["Zr₂N₂S's bare levels, and so the dipole, are those of its partly filled plane, and may be far from a real surface's. So may the line-up, where the crystals hardly bond."]}, "run_times": ["structure search with the learned potential PET-MAD and D3 (190 atoms): 925 s on 16 vCPUs (AMD EPYC).", "r²SCAN+rVV10 potentials and edges of a bulk crystal in our DFT code, 2 runs (2 to 10 atoms): 5 to 8 s each on 16 vCPUs (AMD EPYC).", "HSE06 band edges of a bulk crystal in our DFT code, 2 runs (2 to 10 atoms): 6 to 9 s each on 16 vCPUs (AMD EPYC).", "r²SCAN+rVV10 relaxation of a slab in our DFT code, 3 runs (80 to 190 atoms): 61 to 1,548 s each on 16 vCPUs (AMD EPYC, Intel Xeon).", "r²SCAN+rVV10 single point of a slab in our DFT code, 3 runs (80 to 190 atoms): 29 to 128 s each on 16 vCPUs (AMD EPYC, Intel Xeon)."]}